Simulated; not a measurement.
{"property": "energy of a planar fault in a random alloy", "host": "Ru", "host_structure": "hcp", "alloy": "Ru(1−x)Pt(x) at x = 0.083", "fault": "midpoint of the slip by 1/3[1 -1 0 0] on (0 0 0 1)", "series": ["The midpoint of the slip by 1/3[1 -1 0 0] on (0 0 0 1) in hcp Ru(1−x)Pt(x)", "The midpoint of the slip by 1/3[1 -1 0 0] on (0 0 0 1) in hcp Ru with a guest on a twelfth of the sites of Ru"], "definition": "The energy is the excess over the same cell before it slips, for each unit of area. The midpoint lies at or near the top of the slip's barrier. It's the mean over six planes, each slipped in turn, with no atoms changing places, and so with no segregation. The alloy is taken as random, in the host's structure, and needn't be stable so.", "method": "r²SCAN, with plane waves and PAW, in a leaning periodic cell of 72 atoms with no vacuum, and one fault in its 13 Å. The cell is a special quasirandom one of our own making, with as many guests in each plane, annealed so that their pairs, and the changes in those on slipping, are near a random alloy's. Its volume and c/a and atoms were relaxed. After each slip the atoms and the cell's height relaxed again, with each atomic plane's centre held sideways. The plane waves faded out smoothly about a cutoff of 570 eV, with Gaussian smearing of 0.2 eV, and energies are taken to zero width. It was relaxed on 3×3×2 k-points, and its energy is on 6×6×4. The DFT code's search for lower electronic states ran on each final structure, on the coarser mesh, and included magnetic ones. PBEsol and RPBE repeated every slip as single points on r²SCAN's structures, at 360 and 360 eV. The structures were scaled by 0.996 for PBEsol and 1.011 for RPBE, which brings the pure host to that functional's own volume. There is no spin–orbit coupling, and no vibration or temperature. r²SCAN took 3 such cells, from different seeds, and the energy is their mean. The other methods took the first alone, and add r²SCAN's change from that to the mean. The details below are the first's.", "known_errors": "The energy of slip hasn't been checked against measurements. Denser k-meshes moved three metallic alloys' energies by about 2 mJ/m² or less, which is up to a third of a small one. Six pure metals in this short cell were within 3 mJ/m² of their own records, which is 16% for Ag. Dilute cells from different seeds can be alike, and then understate the error. ", "fault_energy_mJ_per_m2": {"r2SCAN": 886, "PBEsol": 919, "RPBE": 793}, "agreement": "The methods agree on the sign. They span 126, or 15% of their mean size.", "by_cell_r2SCAN_mJ_per_m2": [887, 886, 885], "by_slip_mJ_per_m2": {"r2SCAN": [894, 888, 888, 877, 889, 886], "PBEsol": [927, 921, 921, 912, 921, 919], "RPBE": [800, 795, 795, 785, 796, 793]}, "standard_deviation_of_single_slips_r2SCAN_mJ_per_m2": 5.5, "at_the_fault_r2SCAN": {"on_the_coarser_mesh_mJ_per_m2": 849, "expansion_along_the_normal_ang": 0.1, "bonds_across_a_plane": {"Pt–Pt": {"count": 0.2, "mean_ang": 2.665}, "Pt–Ru": {"count": 3.7, "mean_ang": 2.67}, "Ru–Ru": {"count": 20.2, "mean_ang": 2.673}}}, "before_the_slip_r2SCAN": {"a_ang": 2.711, "c_ang": 4.284, "a_over_the_host's": 1.0026, "bonds_in_the_cell": {"Pt–Pt": {"count": 1.0, "mean_ang": 2.698}, "Pt–Ru": {"count": 70.0, "mean_ang": 2.703}, "Ru–Ru": {"count": 361.0, "mean_ang": 2.678}}, "mean_bader_charges_e": {"Ru": 0.05, "Pt": -0.54}, "cell_ang": [[8.134, -4.696, 0.0], [0.0, 9.392, 0.0], [0.0, 0.0, 12.853]], "atoms_ang": ["Ru 1.347 0.791 1.071", "Ru 2.708 3.159 1.072", "Ru 4.089 0.769 1.069", "Ru 5.406 3.132 1.065", "Ru 6.779 0.759 1.070", "Pt -0.004 7.822 1.071", "Ru 1.366 5.468 1.071", "Ru 2.727 -1.563 1.068", "Ru 4.068 5.484 1.071", "Ru 5.430 -1.574 1.078", "Ru 6.763 -3.898 1.073", "Ru -0.001 3.136 1.069", "Pt 2.713 1.573 3.218", "Ru 4.061 3.949 3.191", "Ru 5.447 1.550 3.188", "Ru 6.776 3.931 3.208", "Ru -0.003 6.245 3.246", "Ru 1.349 -0.798 3.233", "Ru 2.707 6.267 3.209", "Ru 4.081 -0.802 3.208", "Ru 5.423 -3.133 3.220", "Ru 6.788 -0.790 3.214", "Ru -0.020 1.565 3.211", "Ru 1.343 3.935 3.211", "Ru 1.340 0.776 5.381", "Ru 2.688 3.152 5.377", "Ru 4.076 0.771 5.346", "Pt 5.420 3.131 5.354", "Ru 6.789 0.762 5.359", "Ru 0.017 7.826 5.357", "Ru 1.354 5.476 5.357", "Ru 2.700 -1.569 5.324", "Ru 4.050 5.494 5.358", "Ru 5.435 -1.575 5.333", "Ru 6.788 -3.902 5.356", "Ru 0.008 3.130 5.353", "Ru 2.699 1.586 7.493", "Ru 4.054 3.921 7.520", "Ru 5.435 1.572 7.526", "Ru 6.783 3.918 7.523", "Ru 0.003 6.259 7.495", "Ru 1.331 -0.790 7.497", "Ru 2.695 6.255 7.501", "Pt 4.057 -0.786 7.479", "Ru 5.438 -3.161 7.471", "Ru 6.817 -0.783 7.477", "Ru -0.003 1.562 7.501", "Ru 1.355 3.923 7.497", "Ru 1.346 0.775 9.612", "Ru 2.708 3.149 9.614", "Ru 4.073 0.807 9.638", "Ru 5.423 3.137 9.649", "Ru 6.794 0.791 9.635", "Ru -0.002 7.826 9.635", "Ru 1.349 5.476 9.639", "Ru 2.680 -1.567 9.670", "Ru 4.054 5.462 9.637", "Pt 5.438 -1.579 9.657", "Ru 6.785 -3.933 9.640", "Ru 0.027 3.131 9.649", "Pt 2.710 1.573 11.778", "Ru 4.070 3.940 11.783", "Ru 5.449 1.563 11.780", "Ru 6.766 3.919 11.764", "Ru 0.000 6.247 11.756", "Ru 1.343 -0.797 11.757", "Ru 2.710 6.262 11.783", "Ru 4.076 -0.794 11.808", "Ru 5.420 -3.146 11.806", "Ru 6.795 -0.779 11.808", "Ru -0.021 1.560 11.782", "Ru 1.352 3.936 11.786"]}, "run_times": ["r²SCAN relaxation of the perfect crystal, in the DFT code (2 atoms): 19 s on 8 vCPUs (AMD EPYC).", "r²SCAN relaxation and single point of the perfect alloy, in the DFT code, 3 runs (72 atoms): 939 to 946 s each on 16 vCPUs (AMD EPYC).", "r²SCAN relaxation and single point of the alloy, slipped on one plane, in the DFT code, 18 runs (72 atoms): 834 to 1,283 s each on 16 vCPUs (AMD EPYC).", "PBEsol search for the perfect crystal's volume, in the DFT code (2 atoms): 7 s on 8 vCPUs (AMD EPYC).", "PBEsol single points on r²SCAN's structures, in the DFT code, 7 runs (72 atoms): 184 to 267 s each on 16 vCPUs (AMD EPYC).", "RPBE search for the perfect crystal's volume, in the DFT code (2 atoms): 9 s on 8 vCPUs (AMD EPYC).", "RPBE single points on r²SCAN's structures, in the DFT code, 7 runs (72 atoms): 212 to 346 s each on 16 vCPUs (AMD EPYC)."]}